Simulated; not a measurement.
{"formula": "YMg9Au3", "space_group": "C2/m", "property": "plasma frequency and Fermi velocity", "method": {"name": "r²SCAN", "program": "The DFT code and BoltzTraP2 26.3.1", "known_error": "In our tests on 28 metals, its plasma frequencies missed the measured ones by 13% in the median and were mostly too high, most of all in the magnets Fe and FeSn, at 1.7 and 2.6 times the measured."}, "notes": ["BoltzTraP2 interpolated the bands from 4599 irreducible k-points. The sums over the Fermi surface are at 300 K, without spin–orbit coupling. The plasma frequency is Drude's, unscreened. All electrons are taken to have one mean free path λ, which isn't calculated. Correlations that make electrons heavier are left out."], "values": {"plasma_frequency_eV": 4.6, "rms_fermi_velocity_1e5_m_per_s": 5.86, "resistivity_times_mean_free_path_1e-16_ohm_m2": 14.9, "lowest_plasma_frequency_eV": 4.4, "highest_plasma_frequency_eV": 4.87, "resistivity_times_mean_free_path_along_best_axis_1e-16_ohm_m2": 13.7, "resistivity_times_mean_free_path_along_worst_axis_1e-16_ohm_m2": 15.8}, "structure": {"cell": {"a": 5.606, "b": 13.776, "c": 7.445, "beta": 111.63}, "sites": [["Y", "2a", 0, 0, 0], ["Mg", "2c", 0, 0, 0.5], ["Mg", "8j", 0.0978, 0.3916, 0.2091], ["Mg", "8j", 0.1755, 0.1756, 0.3363], ["Au", "2d", 0, 0.5, 0.5], ["Au", "4e", 0.25, 0.25, 0]], "relaxed_in": "r²SCAN", "starting_structure": "a guess, made by putting other elements into a known structure and scaling its cell"}, "ground_state": {"method": "r²SCAN", "program": "dft", "energy_above_hull_meV_per_atom": 85, "magnetic_order": "none"}, "notes_on_the_results": {"notes": ["The plasma frequency is 4.87 eV at 9° from a, 4.51 along b and 4.40 at 9° from the normal to the ab plane, with a root mean square of 4.60. On their own k-mesh, these sums have 0.48 states per eV and atom at the Fermi level.", "The resistivity times λ is 13.7 × 10⁻¹⁶ Ω m² normal to the bc plane, 15.5 along b and 15.8 along c, with a harmonic mean of 14.9."]}, "run_times": {"this_property": ["r²SCAN single point with band energies, 12 runs (13 atoms, 192 k-points): from 11 s (bands at 223 k-points) to 59 s (bands at 1,533 k-points) on 16 vCPUs (AMD EPYC), summing to 5.7 min.", "BoltzTraP2, band interpolation and Boltzmann transport, 4 runs (13 atoms, 7 bands): from 4 s (104 irreducible k-points) to 18 s (1,646 irreducible k-points) on 4 vCPUs (AMD EPYC), summing to 33 s.", "BoltzTraP2, band interpolation and Boltzmann transport (13 atoms, 7 bands, 4,599 irreducible k-points): 50 s on 32 vCPUs (Intel Xeon).", "Together these used 2.0 vCPU-hours."]}}